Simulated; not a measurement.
{"material": "amorphous Al₄₅Si₃₆La₁₉ oxide", "family": "silicate, aluminate and oxynitride glasses", "design": {"Al": 45, "Mg": 0, "Sr": 0, "La": 19, "Y": 0, "Sc": 0, "Ta": 0, "Ti": 0, "nitrogen": 0}, "nominal_atomic_percent": {"Al": 16.79, "Si": 13.43, "La": 7.09, "O": 62.69}, "method": "One small cell of this glass, which a learned potential quenched from the melt. r²SCAN in the DFT code relaxed the atoms without spin, in a cell whose volume the potential had set, and HSE06 was run on the result. A gap lies between a cell's highest filled and lowest empty levels at Γ, so tail and defect states count. The formation energy is from the elements' crystals and O₂ and N₂ molecules, with no correction. The quench is many orders of magnitude faster than any real melt's, and the glass has no hydrogen or pores, so a deposited film may be denser or lighter. This composition may crystallise or unmix when it is really melted.", "check_against_measurements": "None of these values has been checked against measurements.", "atoms_in_the_cell": {"Al": 14, "La": 6, "O": 52, "Si": 11}, "shows_crystalline_order": false, "formation_energy_ev_per_atom": -3.194, "r2scan_gap_ev": 4.558, "hse06_gap_ev": 5.821, "relaxation": {"converged": true, "steps": 6, "energy_change_ev": -0.087, "largest_force_left_ev_per_angstrom": 0.06}, "structure_from_the_learned_potential": {"cubic_cell_side_angstrom": 10.445, "positions_angstrom": {"Al": [[0.38, 8.61, 9.544], [9.294, 6.549, 4.12], [9.602, 3.72, 5.384], [0.646, 6.928, 1.263], [3.445, 7.275, 8.86], [8.406, 5.865, 10.317], [7.257, 8.915, 4.933], [1.938, 9.865, 1.879], [6.4, 2.026, 7.381], [0.596, 0.118, 4.654], [8.674, 3.847, 2.454], [3.23, 5.383, 0.047], [5.608, 7.191, 1.232], [8.759, 0.65, 9.216]], "La": [[8.504, 8.812, 1.789], [0.553, 5.647, 7.949], [3.95, 10.372, 4.862], [6.069, 3.028, 0.16], [6.979, 8.445, 8.631], [2.132, 3.341, 2.229]], "O": [[3.983, 3.929, 0.584], [7.975, 7.727, 3.881], [5.527, 2.071, 5.828], [5.512, 1.091, 1.039], [5.14, 1.737, 8.635], [3.632, 9.706, 1.685], [4.109, 10.272, 7.116], [9.887, 8.063, 8.087], [4.094, 6.473, 5.186], [6.694, 3.713, 7.905], [1.65, 1.241, 5.565], [3.173, 3.401, 5.832], [4.714, 7.491, 7.671], [9.835, 7.1, 10.431], [7.68, 6.072, 8.648], [0.953, 8.713, 0.952], [2.938, 5.093, 3.292], [7.899, 2.32, 2.827], [8.102, 8.692, 6.447], [0.623, 3.612, 6.652], [8.739, 2.183, 5.288], [4.313, 6.868, 0.009], [7.846, 4.573, 1.062], [5.994, 8.932, 1.468], [9.004, 4.788, 3.949], [3.883, 2.023, 3.77], [10.042, 6.942, 5.702], [7.603, 0.832, 7.923], [5.2, 6.423, 2.711], [1.928, 8.085, 8.912], [4.79, 9.75, 9.668], [10.17, 7.001, 2.701], [8.255, 9.671, 10.092], [0.136, 0.081, 9.346], [0.783, 3.318, 4.274], [9.676, 0.403, 3.551], [7.224, 0.068, 4.217], [1.521, 0.944, 1.07], [0.136, 9.53, 5.937], [1.828, 9.874, 3.616], [2.815, 5.59, 8.774], [6.457, 6.052, 6.408], [8.719, 2.147, 10.125], [8.789, 4.728, 6.642], [1.731, 5.643, 0.895], [5.227, 4.293, 4.311], [7.214, 7.059, 0.507], [2.697, 0.869, 9.138], [9.643, 4.638, 9.607], [0.827, 2.642, 9.725], [5.64, 8.477, 5.435], [10.175, 3.458, 1.537]], "Si": [[8.333, 1.279, 4.003], [4.155, 0.442, 8.581], [1.327, 1.103, 9.909], [9.705, 8.343, 6.499], [7.397, 5.08, 7.366], [4.513, 2.982, 4.934], [5.202, 7.069, 6.172], [1.642, 2.865, 5.606], [9.884, 3.248, 10.388], [4.967, 10.056, 0.89], [4.351, 5.602, 3.798]]}}, "structure_relaxed_by_dft": {"cubic_cell_side_angstrom": 10.445, "positions_angstrom": {"Al": [[0.404, 8.614, 9.522], [9.279, 6.545, 4.107], [9.59, 3.717, 5.383], [0.64, 6.911, 1.24], [3.466, 7.271, 8.869], [8.407, 5.857, 10.317], [7.267, 8.931, 4.945], [1.915, 9.868, 1.872], [6.384, 2.031, 7.383], [0.594, 0.147, 4.644], [8.646, 3.864, 2.443], [3.239, 5.362, 0.042], [5.628, 7.177, 1.24], [8.764, 0.661, 9.185]], "La": [[8.535, 8.823, 1.795], [0.575, 5.625, 7.972], [3.911, 10.404, 4.894], [6.045, 3.011, 0.193], [6.987, 8.448, 8.636], [2.121, 3.349, 2.237]], "O": [[3.976, 3.916, 0.62], [7.995, 7.762, 3.881], [5.478, 2.041, 5.845], [5.525, 1.07, 1.084], [5.136, 1.735, 8.65], [3.598, 9.692, 1.628], [4.09, 10.255, 7.143], [9.953, 8.041, 8.052], [4.107, 6.482, 5.181], [6.682, 3.717, 7.884], [1.664, 1.245, 5.58], [3.156, 3.417, 5.847], [4.718, 7.481, 7.666], [9.854, 7.079, 10.382], [7.65, 6.052, 8.663], [0.909, 8.712, 0.962], [2.955, 5.081, 3.316], [7.886, 2.327, 2.811], [8.124, 8.693, 6.46], [0.607, 3.614, 6.656], [8.728, 2.178, 5.288], [4.348, 6.837, 0.001], [7.8, 4.599, 1.069], [5.979, 8.919, 1.486], [8.996, 4.782, 3.949], [3.857, 2.038, 3.787], [10.053, 6.943, 5.672], [7.591, 0.832, 7.907], [5.23, 6.381, 2.71], [1.969, 8.101, 8.943], [4.825, 9.755, 9.667], [10.111, 6.988, 2.649], [8.267, 9.667, 10.048], [0.149, 0.093, 9.317], [0.77, 3.291, 4.284], [9.683, 0.433, 3.53], [7.236, 0.076, 4.209], [1.485, 0.941, 1.076], [0.119, 9.536, 5.901], [1.835, 9.901, 3.61], [2.814, 5.595, 8.774], [6.473, 6.068, 6.396], [8.73, 2.142, 10.113], [8.78, 4.735, 6.64], [1.741, 5.636, 0.893], [5.242, 4.286, 4.356], [7.248, 7.094, 0.505], [2.712, 0.862, 9.177], [9.631, 4.622, 9.606], [0.846, 2.656, 9.734], [5.652, 8.497, 5.454], [10.151, 3.48, 1.53]], "Si": [[8.335, 1.293, 3.986], [4.161, 0.44, 8.595], [1.327, 1.109, 9.918], [9.728, 8.337, 6.475], [7.39, 5.081, 7.363], [4.49, 2.984, 4.955], [5.216, 7.083, 6.17], [1.636, 2.87, 5.616], [9.891, 3.237, 10.387], [4.968, 10.045, 0.896], [4.37, 5.583, 3.812]]}}, "run_times": ["a learned potential's quench at 7 K/ps in LAMMPS, 4 melts to a run, 4 runs (402 atoms): 4,800 to 4,900 s each on 4 vCPUs (AMD EPYC).", "a learned potential's quench of 6 small cells in LAMMPS (83 atoms): 316 s on 4 vCPUs (AMD EPYC).", "r²SCAN relaxation, 6 runs (78 to 83 atoms): 39 to 70 s each on 16 vCPUs (AMD EPYC, Intel Xeon).", "r²SCAN single point, 6 runs (78 to 83 atoms): 8 to 12 s each on 16 vCPUs (AMD EPYC, Intel Xeon).", "HSE06 single point, 6 runs (78 to 83 atoms): 13 to 23 s each on 16 vCPUs (AMD EPYC)."]}